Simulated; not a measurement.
{"formula": "LuNi2SiH", "space_group": "Cmcm", "property": "plasma frequency and Fermi velocity", "method": {"name": "r²SCAN", "program": "The DFT code and BoltzTraP2 26.3.1", "known_error": "In our tests on 28 metals, its plasma frequencies missed the measured ones by 13% in the median and were mostly too high, most of all in the magnets Fe and FeSn, at 1.7 and 2.6 times the measured."}, "notes": ["BoltzTraP2 interpolated the bands from 770 irreducible k-points. The sums over the Fermi surface are at 300 K, without spin–orbit coupling. The plasma frequency is Drude's, unscreened. All electrons are taken to have one mean free path λ, which isn't calculated. Correlations that make electrons heavier are left out."], "structure": {"cell": {"a": 3.67, "b": 9.913, "c": 6.587}, "sites": [["Lu", "4c", 0, 0.4392, 0.25], ["Ni", "8f", 0, 0.164, 0.057], ["Si", "4c", 0, 0.7222, 0.25], ["H", "4a", 0, 0, 0]], "relaxed_in": "r²SCAN", "starting_structure": "a guess, made by putting other elements into another crystal's structure, and relaxing or resizing it with learned potentials"}, "values": {"plasma_frequency_eV": 4.01, "rms_fermi_velocity_1e5_m_per_s": 5.08, "resistivity_times_mean_free_path_1e-16_ohm_m2": 16.3, "lowest_plasma_frequency_eV": 2.97, "highest_plasma_frequency_eV": 4.85, "resistivity_times_mean_free_path_along_best_axis_1e-16_ohm_m2": 12.5, "resistivity_times_mean_free_path_along_worst_axis_1e-16_ohm_m2": 26.5}, "ground_state": {"method": "r²SCAN", "program": "dft", "energy_above_hull_meV_per_atom": 0, "magnetic_order": "none"}, "notes_on_the_results": {"notes": ["The plasma frequency is 4.85 eV along a, 3.97 along c and 2.97 along b, with a root mean square of 4.01. On their own k-mesh, these sums have 0.29 states per eV and atom at the Fermi level.", "The resistivity times λ is 12.5 × 10⁻¹⁶ Ω m² along a, 15.2 along c and 26.5 along b, with a harmonic mean of 16.3."]}, "run_times": {"this_property": ["r²SCAN single point with band energies, 5 runs (10 atoms, 384 k-points): from 6 s (bands at 320 k-points) to 21 s (bands at 770 k-points) on 16 vCPUs, summing to 73 s.", "BoltzTraP2, band interpolation and Boltzmann transport, 3 runs (10 atoms, 4 bands): from 4 s (120 irreducible k-points) to 6 s (770 irreducible k-points) on 4 vCPUs (AMD EPYC), summing to 14 s.", "Together these used 20 vCPU-minutes."]}}